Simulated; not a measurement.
{"formula": "Rb3Pd2O6", "space_group": "R-3", "property": "band gap", "method": {"name": "HSE06, without phonons or spin–orbit coupling", "program": "The DFT code, with its own PAW data", "known_error": "We have no test on such magnets, and in our tests on 44 magnetic insulators of 3d metals HSE06 missed the measured gap by 0.7 eV on average."}, "notes": ["The remaining notes are on the crystal's structure and ground state.", "Without a U, r²SCAN can turn an insulating oxide or halide with moments into a metal.", "r²SCAN can give a metal moments that are too large, or that the real one lacks, and can choose the wrong order."], "caution": "Some of these results are doubtful; see the notes after them.", "structure": {"cell": {"a": 11.207, "c": 10.803}, "sites": [["Rb", "18f", 0.0246, 0.3947, 0.3419], ["Pd", "3a", 0, 0, 0], ["Pd", "3b", 0, 0, 0.5], ["Pd", "6c", 0, 0, 0.2498], ["O", "18f", 0.0194, 0.1405, 0.3755], ["O", "18f", 0.0269, 0.1431, 0.8749]], "relaxed_in": "r²SCAN", "starting_structure": "a guess, made by putting other elements into another crystal's structure, and relaxing or resizing it with learned potentials"}, "values": {"band_gap_eV": 0.62, "gap_type": null, "least_direct_gap_eV": null, "sizes_of_the_largest_moments_within_atomic_spheres_μB": {"O": 0.47, "Pd": 0.17}}, "ground_state": {"method": "r²SCAN", "program": "dft", "energy_above_hull_meV_per_atom": 0, "band_gap_eV": 0.0, "magnetic_order": "ferromagnetic", "kind_of_order_is_decided_in_this_method": false}, "notes_on_the_results": {"notes": ["By itself the majority spin has a gap of 3.50 eV, and the minority spin one of 0.62.", "The band edges were sought over the whole zone, but the least direct gap wasn't.", "HSE06's state is the lowest that the DFT code found in a search among other orbitals, spin states and valences, in the ground state's cell and magnetic order.", "It lies 4.2 meV per atom below the state that HSE06 reaches without a search, which over the whole zone has no gap, or one under 0.05 eV.", "Atoms of O whose moments are alike in size in r²SCAN, at about 0.09 μB, have from 0.01 to 0.47 μB in it.", "Its electrons have less symmetry than the structure, which wasn't relaxed in that state.", "A distortion would probably widen the gap.", "The search can miss a lower state, and doesn't try orders of the charges or orbitals that need a larger cell.", "The gap is from a k-mesh of 54 points, and changes by under 1% on one of 128.", "HSE06's run for the gap ends with other moments than the ground state's: the moment on one O goes from 0.09 to 0.47 μB.", "HSE06 can hold up moments and open a false gap in a compound of a 4d or 5d metal that is really a metal, as many ruthenates and molybdates are.", "The structure was relaxed as a metal's, since r²SCAN leaves it no gap.", "The remaining notes are on the crystal's structure and ground state.", "The magnetic order is undecided, since the lowest states are too close to rank with confidence.", "The Pd ions lie on a symmetry axis and, by a rough count from the net moment, may have their d level partly filled, and no run started from a Jahn–Teller distortion that alternates from ion to ion. So r²SCAN could have missed a gap that needs such a distortion, or an order of the orbitals or charges.", "The ground state's Fermi level lies about 0.2 eV below a gap of about 1.9 eV, with 2 holes between them for every 22 atoms."]}, "run_times": {"this_property": ["HSE06 single point (22 atoms, 54 k-points, spin-polarised): 2.5 min on 16 vCPUs (Intel Xeon).", "HSE06 search for a lower state of the electrons (22 atoms, 54 k-points, spin-polarised): 58 min on 16 vCPUs (Intel Xeon).", "HSE06 single point with a search for the band edges (22 atoms, 54 k-points, spin-polarised): 3.2 min on 16 vCPUs (Intel Xeon).", "HSE06 single point with a search for the band edges, on a denser k-mesh (22 atoms, 128 k-points, spin-polarised): 12 min on 16 vCPUs (Intel Xeon).", "HSE06 single point, repeated for the band edges of the state without a search (22 atoms, 54 k-points, spin-polarised): 56 s on 16 vCPUs (Intel Xeon).", "HSE06 single point for the band edges of the state without a search (22 atoms, 54 k-points, spin-polarised): 1.7 min on 16 vCPUs (Intel Xeon).", "Together these used 21 vCPU-hours."]}}